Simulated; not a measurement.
{"formula": "Nb4BBi2", "space_group": "I4/m", "property": "Bader charges", "method": {"name": "r²SCAN, with Bader's analysis of the density", "program": "our DFT code", "known_error": "In our tests on over 100 crystals, our DFT code's and VASP's mean charges of an element differed by 0.01 e in the median, and by about 0.3 e at most, in perchlorates, where our DFT code's match a calculation with all the electrons."}, "notes": ["A Bader charge is not an oxidation state: in a salt it's usually smaller, and in an alloy it also counts how the atoms share the space.", "Our own script averages the atoms' charges, and gives any maximum of the density on a bond between two like atoms of a non-metal or metalloid to those atoms.", "Electrons between the atoms, as in an electride, count as an atom's unless the density has a maximum there.", "The values leave out spin–orbit coupling."], "values": {"mean_charges_e": {"Nb": 0.71, "B": -1.23, "Bi": -0.81}, "mean_basin_volumes_Å3": {"Nb": 15.8, "B": 10.4, "Bi": 30.1}}, "structure": {"cell": {"a": 10.593, "c": 4.777}, "sites": [["Nb", "8h", 0.0772, 0.1827, 0], ["Nb", "8h", 0.3136, 0.4211, 0], ["B", "4e", 0, 0, 0.2749], ["Bi", "8h", 0.1385, 0.6378, 0]], "relaxed_in": "r²SCAN", "starting_structure": "a guess, made by putting other elements into another crystal's structure, and relaxing or resizing it with learned potentials"}, "ground_state": {"method": "r²SCAN", "program": "our DFT code", "energy_above_hull_meV_per_atom": 10, "magnetic_order": "none"}, "run_times": {"this_property": ["Our DFT code, r²SCAN single point with Bader charges (14 atoms, 375 k-points): 15 s on 16 vCPUs (AMD EPYC)."]}}